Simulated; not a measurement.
{"subject": "a clean grain boundary", "material": "Al3Sc (L12)", "boundary": "Σ15 (5-12)[11-2] symmetric tilt boundary", "method": "Plane-wave PAW DFT in our DFT code, at 0 K, without vibrations or spin–orbit coupling. The cell is a periodic bicrystal of 128 atoms, with two equivalent boundaries about 12 Å apart. r²SCAN relaxed its atoms (to 0.01 eV/Å, from a shaken start in place of the program's test for saddles) and its third vector, with the other two held at r²SCAN's bulk lattice. The boundary's energy is the bicrystal's excess over the perfect crystal, on the same k-points in the plane. The work of separation is the energy to part one boundary into two faces in the same repeat, so it has no plastic work and no larger reconstruction. The faces are as the cut leaves them, and may keep part of the boundary. r²SCAN relaxed the faces on a coarser mesh, and their energy is on the bicrystal's. The values in PBEsol and RPBE are single points on r²SCAN's structures, scaled evenly to each method's own bulk volume. The bicrystal's mesh has 48 k-points, a Gaussian smearing of 0.15 eV is extrapolated to none, and the smooth cutoff's middle is 450 eV in r²SCAN, 450 eV in PBEsol and 450 eV in RPBE. The search for lower electronic states was on for these energies.", "search": "Potentials only proposed the structures. 653 trials, many with annealing, varied the grains' slide and the boundary's number of atoms, in one coincidence cell alone, at the crystal's own composition. Most ran on the learned potential NEP89, and the learned potential PET-MAD ranked the best. The first two searches, which were independent, ended on the same energy. r²SCAN relaxed 3 candidates, and this is the lowest that ended soundly, or the simplest within 0.003 J/m² plus 0.7% of it. The cut is the weakest that the potential found among 112 flat and wavy ones, with the two weakest compared in r²SCAN.", "lab_check": "Our energies of conducting compounds' boundaries have no lab check, as we found no usable measurement.", "our_tests": "These are of samples from all our crystals. Of 62 boundaries searched again, about three times as long and from other seeds, 4 fell by 3 to 5% in energy and no other by over 1%. In 30, grains 1.7 times as thick changed the energy by 1.3% on average (at most 6.5%), and the excess volume by 0.03 Å (10% of its mean). Relaxing 13 again, with no symmetry and the program's own tolerances and test for saddles, left 12 within 0.5%, while one grain of the other transformed. On six, VASP's r²SCAN was within 3% of our DFT code's in the work of separation, and in the energy within 4%, or 0.003 J/m² for a twin of 0.02.", "doubts": ["Its work of separation is an upper bound, as a larger repeat or a further search may find a weaker cut."], "geometry": {"relation": "The upper grain is the lower one turned by 180° about the boundary's normal.", "disorientation_deg": 48.2, "lower_grain's_directions": {"x": "[11-2]", "y": "[021]"}, "r²SCAN_lattice_constants_A": [4.087, 4.087, 4.087], "in_series": ["symmetric tilt about [11-2], at 78.5° (the tilt angle, which is 0° on (1-10))"]}, "boundary_energy_J_m2": {"r²SCAN": 1.057, "PBEsol": 1.02, "RPBE": 0.885}, "work_of_separation_J_m2": {"r²SCAN": 2.15, "PBEsol": 2.34, "RPBE": 1.81}, "agreement": "The methods agree on the sign of the boundary's energy, and span 16% of r²SCAN's value. The methods agree on the sign of the work of separation, and span 25% of r²SCAN's value.", "r²SCAN_form": {"about": "A bond joins unlike atoms within 3.61 Å, so any between like atoms go uncounted. An atom is disturbed if its nearest shells, of twelve or more atoms, lie, as a root mean square, over a tenth of the shortest bond from their places in either grain. A hole's radius is the distance from its middle to the nearest nucleus. Counts are for one boundary.", "excess_volume_A3_per_A2": 0.44, "repeat_in_coincidence_cells": 1, "repeat's_area_A2": 91.5, "the_boundary's_plane_is": "a mirror", "disturbed_atoms_per_nm2": 24.1, "net_bonds_missing_per_nm2": 6.6, "bonds_cut_in_separation_per_nm2": 19.7, "shortest_distances_A": {"bicrystal": {"Al–Al": 2.44, "Al–Sc": 2.73, "Sc–Sc": 2.93}, "bulk": {"Al–Al": 2.89, "Al–Sc": 2.89, "Sc–Sc": 4.09}}, "roomiest_hole's_radius_A": {"bicrystal": 2.46, "bulk": 2.04}}, "r²SCAN_sites": {"about": "The 12 most disturbed of the boundary's unlike sites, and then the bulk's.", "columns": ["element", "height_over_the_boundary_A", "in_each_repeat", "bonds", "shortest_bond_A", "mean_bond_A", "voronoi_volume_A3"], "rows": [["Al", 0.0, 1, 4, 3.21, 3.21, 21.7], ["Al", 0.0, 1, 4, 2.83, 2.85, 17.9], ["Sc", 0.0, 1, 13, 3.0, 3.14, 21.9], ["Sc", 0.0, 1, 11, 2.81, 2.86, 17.7], ["Al", 0.0, 1, 4, 3.03, 3.04, 18.5], ["Al", 0.0, 1, 4, 2.91, 3.02, 19.1], ["Al", 1.26, 2, 4, 2.87, 2.91, 17.1], ["Al", 1.22, 2, 3, 2.73, 2.82, 17.4], ["Al", 1.47, 2, 3, 2.93, 3.07, 19.5], ["Sc", 1.47, 2, 10, 2.78, 2.89, 18.0], ["Al", 1.48, 2, 4, 2.85, 2.92, 19.3], ["Al", 1.35, 2, 3, 2.85, 2.9, 17.6], ["Sc", "bulk", null, 12, 2.89, 2.89, 17.1], ["Al", "bulk", null, 4, 2.89, 2.89, 17.1]]}, "r²SCAN_other_forms": [{"repeat_in_coincidence_cells": 1, "boundary_energy_J_m2": 1.079, "excess_volume_A3_per_A2": 0.41}, {"repeat_in_coincidence_cells": 1, "boundary_energy_J_m2": 1.182, "excess_volume_A3_per_A2": 0.32}], "r²SCAN_structure": {"about": "The relaxed bicrystal, in Cartesian Å. One boundary lies at z = 12.38, and the other at about 0.", "cell": [[10.01, 0.0, 0.0], [0.0, 9.138, 0.0], [0.0, 0.0, 24.763]], "atoms": ["Al 4.22 8.25 0.00", "Al 3.37 1.76 0.00", "Al 2.58 4.47 0.00", "Al 8.45 1.82 0.00", "Sc 9.20 8.15 0.00", "Sc 7.48 4.67 0.00", "Al 1.65 7.27 1.22", "Al 6.75 7.32 1.26", "Al 0.89 0.94 1.35", "Sc 5.90 0.91 1.47", "Al 0.07 3.69 1.47", "Al 5.06 3.63 1.48", "Sc 4.17 6.32 2.08", "Al 9.17 6.30 2.12", "Al 3.32 9.13 2.47", "Al 8.40 0.04 2.50", "Al 7.58 2.81 2.67", "Sc 2.56 2.79 2.73", "Al 6.67 5.40 3.15", "Al 1.66 5.46 3.22", "Sc 0.81 8.22 3.64", "Al 5.80 8.22 3.65", "Al 0.03 1.86 3.90", "Al 5.01 1.86 3.93", "Al 4.18 4.56 4.29", "Sc 9.19 4.55 4.34", "Al 8.31 7.29 4.68", "Al 3.34 7.31 4.71", "Sc 7.51 0.93 5.03", "Al 2.51 0.92 5.06", "Al 6.69 3.66 5.43", "Al 1.68 3.64 5.43", "Al 0.83 6.39 5.84", "Sc 5.83 6.38 5.84", "Al 5.01 0.00 6.19", "Al 0.00 0.00 6.19", "Sc 4.18 2.76 6.54", "Al 9.18 2.75 6.54", "Al 8.33 5.50 6.95", "Al 3.32 5.48 6.95", "Al 7.50 8.21 7.32", "Sc 2.50 8.20 7.35", "Al 6.67 1.83 7.67", "Al 1.70 1.85 7.70", "Sc 0.82 4.59 8.04", "Al 5.83 4.57 8.09", "Al 5.00 7.28 8.46", "Al 9.98 7.28 8.48", "Al 4.21 0.92 8.74", "Sc 9.20 0.91 8.74", "Al 8.35 3.68 9.16", "Al 3.34 3.74 9.23", "Sc 7.45 6.35 9.65", "Al 2.43 6.33 9.71", "Al 1.61 9.10 9.89", "Al 6.69 0.01 9.91", "Al 0.84 2.84 10.26", "Sc 5.84 2.82 10.30", "Al 4.95 5.51 10.91", "Al 9.94 5.45 10.91", "Sc 4.11 8.23 10.91", "Al 9.12 8.20 11.03", "Al 3.26 1.82 11.12", "Al 8.36 1.87 11.16", "Al 5.79 0.89 12.38", "Al 6.64 7.38 12.38", "Al 7.43 4.67 12.38", "Al 1.56 7.31 12.38", "Sc 0.81 0.98 12.38", "Sc 2.53 4.47 12.38", "Al 8.36 1.87 13.60", "Al 3.26 1.82 13.64", "Al 9.12 8.20 13.73", "Sc 4.11 8.23 13.85", "Al 9.94 5.45 13.85", "Al 4.95 5.51 13.86", "Sc 5.84 2.82 14.46", "Al 0.84 2.84 14.50", "Al 6.69 0.01 14.86", "Al 1.61 9.10 14.88", "Al 2.43 6.33 15.05", "Sc 7.45 6.35 15.12", "Al 3.34 3.74 15.53", "Al 8.35 3.68 15.60", "Sc 9.20 0.91 16.02", "Al 4.21 0.92 16.03", "Al 9.98 7.28 16.28", "Al 5.00 7.28 16.31", "Al 5.83 4.57 16.67", "Sc 0.82 4.59 16.72", "Al 1.70 1.85 17.07", "Al 6.67 1.83 17.09", "Sc 2.50 8.20 17.41", "Al 7.50 8.21 17.44", "Al 3.32 5.48 17.81", "Al 8.33 5.50 17.81", "Al 9.18 2.75 18.22", "Sc 4.18 2.76 18.23", "Al 5.01 0.00 18.57", "Al 0.00 0.00 18.57", "Sc 5.83 6.38 18.92", "Al 0.83 6.39 18.92", "Al 1.68 3.64 19.34", "Al 6.69 3.66 19.34", "Al 2.51 0.92 19.70", "Sc 7.51 0.93 19.73", "Al 3.34 7.31 20.05", "Al 8.31 7.29 20.08", "Sc 9.19 4.55 20.43", "Al 4.18 4.56 20.47", "Al 5.01 1.86 20.84", "Al 0.03 1.86 20.87", "Al 5.80 8.22 21.12", "Sc 0.81 8.22 21.12", "Al 1.66 5.46 21.54", "Al 6.67 5.40 21.61", "Sc 2.56 2.79 22.03", "Al 7.58 2.81 22.09", "Al 8.40 0.04 22.27", "Al 3.32 9.13 22.29", "Al 9.17 6.30 22.64", "Sc 4.17 6.32 22.69", "Al 5.06 3.63 23.29", "Al 0.07 3.69 23.29", "Sc 5.90 0.91 23.30", "Al 0.89 0.94 23.41", "Al 6.75 7.32 23.50", "Al 1.65 7.27 23.54"]}, "run_times": ["search for the boundary's low forms, on the learned potential NEP89 (in LAMMPS) and the learned potential PET-MAD, 2 runs: 576 to 700 s each on 16 vCPUs (AMD EPYC).", "r²SCAN relaxation of the bulk, in our DFT code (4 atoms): 14 s on 16 vCPUs (AMD EPYC).", "r²SCAN relaxation of one form of the boundary, with single points of it and of the perfect crystal, in our DFT code, 3 runs (128 atoms): 481 to 661 s each on 16 vCPUs (AMD EPYC, Intel Xeon).", "r²SCAN single points of the bicrystal and the perfect crystal, in our DFT code, 3 runs (128 atoms): 397 to 935 s each on 32 vCPUs (AMD EPYC, Intel Xeon).", "search for the weakest cut, on the learned potential PET-MAD (128 atoms): 190 s on 16 vCPUs (AMD EPYC).", "r²SCAN relaxation and single point of the cleaved cell, in our DFT code, 2 runs (128 atoms): 596 to 850 s each on 32 vCPUs (AMD EPYC).", "PBEsol relaxation of the bulk, in our DFT code (4 atoms): 10 s on 16 vCPUs (AMD EPYC).", "PBEsol single points of the bicrystal and the perfect crystal, in our DFT code (128 atoms): 474 s on 16 vCPUs (AMD EPYC).", "PBEsol single point of the cleaved cell, in our DFT code (128 atoms): 175 s on 32 vCPUs (AMD EPYC).", "RPBE relaxation of the bulk, in our DFT code (4 atoms): 14 s on 16 vCPUs (AMD EPYC).", "RPBE single points of the bicrystal and the perfect crystal, in our DFT code (128 atoms): 442 s on 16 vCPUs (AMD EPYC).", "RPBE single point of the cleaved cell, in our DFT code (128 atoms): 328 s on 32 vCPUs (Intel Xeon)."]}